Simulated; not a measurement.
{"series": "Paramagnetic pairs with a vacancy of Zr in Hf₀.₅Zr₀.₅O₂ in hafnia's polar orthorhombic form, with Hf and Zr in alternate (001) planes, at the charge -3", "what_changes": "its partner (a small v is a vacancy)", "about": "These values are gathered from the members' own records, and the series may have further members that aren't given here. A pair of members is compared in the methods that have both. The methods disagree on it if two put it in opposite orders, each by more than any stated margin, and it's otherwise too close to tell if one is within that margin. Signs are counted likewise. A percentage is null where the mean size is within the margin. Agreement between methods doesn't show that they're right.", "quantities": [{"quantity": "the principal hyperfine coupling of ¹⁷⁷Hf, for the shell and along the axis where it's largest in HSE06, in MHz", "methods_and_checks": ["These are calculated by DFT in VASP, in HSE06, a dielectric-dependent PBE0, r²SCAN and PBEsol, all at HSE06's static structure, with no spin–orbit coupling. Even in the hybrids, a small isotropic part can be off by tens of per cent or more for that reason, as each record's tests on radicals show. Each cell has one k-point. For the same spin density a coupling goes as 1/S. Against measured couplings, HSE06's median error in size was 7% for nuclei other than transition-metal guests' own, which passed our check, and 39% for those, which missed it: d³ and d⁵ ions were too small, and the d⁷ and d⁸ ions of Co, Ni and Cu too large."], "members": [{"member": "W_Hf, S = 1/2", "note": "a small coupling of Zr is rough; the PAW file's error in its metal's a is large", "HSE06": 4.44, "DD-PBE0": 4.53, "r²SCAN": 4.23, "PBEsol": 4.58}, {"member": "v_O, S = 1/2", "note": "on site 1 of O's 4 kinds (1 Hf and 2 Zr at a mean 2.11 Å in the crystal); a small coupling of Zr is rough", "HSE06": 211.0, "DD-PBE0": 213.0, "r²SCAN": 217.0}]}, {"quantity": "the principal hyperfine coupling of ¹⁷O, for the shell and along the axis where it's largest in HSE06, in MHz", "methods_and_checks": ["These are calculated by DFT in VASP, in HSE06, a dielectric-dependent PBE0, r²SCAN and PBEsol, all at HSE06's static structure, with no spin–orbit coupling. Even in the hybrids, a small isotropic part can be off by tens of per cent or more for that reason, as each record's tests on radicals show. Each cell has one k-point. For the same spin density a coupling goes as 1/S. Against measured couplings, HSE06's median error in size was 7% for nuclei other than transition-metal guests' own, which passed our check, and 39% for those, which missed it: d³ and d⁵ ions were too small, and the d⁷ and d⁸ ions of Co, Ni and Cu too large."], "members": [{"member": "W_Hf, S = 1/2", "note": "a small coupling of Zr is rough; the PAW file's error in its metal's a is large", "HSE06": -17.9, "DD-PBE0": -17.7, "r²SCAN": -23.0, "PBEsol": -15.3}, {"member": "v_O, S = 1/2", "note": "on site 1 of O's 4 kinds (1 Hf and 2 Zr at a mean 2.11 Å in the crystal); a small coupling of Zr is rough", "HSE06": -27.1, "DD-PBE0": -26.7, "r²SCAN": -30.8, "PBEsol": -22.5}], "agreement": {"margin": 1.0, "all methods": {"on_each_member's_sign": {"agree": 2, "disagree": 0}, "on_each_pair's_order": {"agree": 1, "disagree": 0}}, "DD-PBE0 against HSE06": {"on_each_member's_sign": {"agree": 2, "disagree": 0}, "on_each_pair's_order": {"agree": 1, "disagree": 0}, "mean_difference": 0.3, "mean_absolute_difference_as_percent_of_the_mean_size": 1.3, "mean_absolute_difference_in_changes_between_members_as_percent_of_their_mean_size": 2.2}, "r²SCAN against HSE06": {"on_each_member's_sign": {"agree": 2, "disagree": 0}, "on_each_pair's_order": {"agree": 1, "disagree": 0}, "mean_difference": -4.4, "mean_absolute_difference_as_percent_of_the_mean_size": 19.6, "mean_absolute_difference_in_changes_between_members_as_percent_of_their_mean_size": 15.2}, "PBEsol against HSE06": {"on_each_member's_sign": {"agree": 2, "disagree": 0}, "on_each_pair's_order": {"agree": 1, "disagree": 0}, "mean_difference": 3.6, "mean_absolute_difference_as_percent_of_the_mean_size": 16.0, "mean_absolute_difference_in_changes_between_members_as_percent_of_their_mean_size": 21.7}}}, {"quantity": "the principal hyperfine coupling of ⁹¹Zr, for the shell and along the axis where it's largest in HSE06, in MHz", "methods_and_checks": ["These are calculated by DFT in VASP, in HSE06, a dielectric-dependent PBE0, r²SCAN and PBEsol, all at HSE06's static structure, with no spin–orbit coupling. Even in the hybrids, a small isotropic part can be off by tens of per cent or more for that reason, as each record's tests on radicals show. Each cell has one k-point. For the same spin density a coupling goes as 1/S. Against measured couplings, HSE06's median error in size was 7% for nuclei other than transition-metal guests' own, which passed our check, and 39% for those, which missed it: d³ and d⁵ ions were too small, and the d⁷ and d⁸ ions of Co, Ni and Cu too large."], "members": [{"member": "W_Hf, S = 1/2", "note": "a small coupling of Zr is rough; the PAW file's error in its metal's a is large", "HSE06": -14.3, "DD-PBE0": -15.2, "r²SCAN": -13.7, "PBEsol": -17.6}, {"member": "v_O, S = 1/2", "note": "on site 1 of O's 4 kinds (1 Hf and 2 Zr at a mean 2.11 Å in the crystal); a small coupling of Zr is rough", "HSE06": -110.0, "DD-PBE0": -104.0, "PBEsol": -105.0}]}]}